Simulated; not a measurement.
{"formula": "LaAg", "space_group": "Cmcm", "property": "magnetic ground state among collinear orders", "method": {"name": "r²SCAN", "program": "dft", "known_error": "On metals with no moment on V to Ni or in an f shell in our tests, it told rightly whether a magnet has a net moment or is an antiferromagnet in 4 of 7, gave moments to 7 of 18 that have no magnetic order, and made weak magnets' moments several times too large. Its competing phases and elements may have used any of our builds. Put on one zero, their energies agreed within 0.13 meV per atom in nine of ten, but about one magnetic run in fifty ended in another state."}, "notes": ["The moments are spins alone, and a site's is that within a sphere whose radius is about 0.4 of its atom's shortest bond.", "The polarisation is averaged over about 0.1 eV."], "caution": "Some of these results are doubtful; see the notes after them.", "structure": {"cell": {"a": 4.071, "b": 11.531, "c": 4.897}, "sites": [["La", "4c", 0, 0.1423, 0.25], ["Ag", "4c", 0, 0.4265, 0.25]], "relaxed_in": "r²SCAN", "starting_structure": "a guess, made by putting other elements into another crystal's structure, and relaxing or resizing it with learned potentials"}, "values": {"magnetic_order": "ferromagnetic", "kind_of_order_is_decided_in_this_method": false, "net_moment_μB_per_formula_unit": 0.17, "magnetisation_T": 0.035, "site_moments_μB": {"La": 0.06}, "spin_polarisation_at_fermi_level_percent": 13, "list_of_orders": [{"order": "parallel spins", "energy_meV_per_magnetic_atom": 0}, {"order": "no moments", "energy_meV_per_magnetic_atom": 9.4}]}, "ground_state": {"method": "r²SCAN", "program": "dft", "energy_above_hull_meV_per_atom": 10}, "notes_on_the_results": {"notes": ["By their coarse meshes of k-points, the list's energies can be several meV off.", "The crystal lies 10 meV per atom above another structure of this formula, one built by analogy with a form of LaAu, in space group Pnma.", "The magnetic order is undecided, since a rougher run with opposed spins, which are slight within the atomic spheres, ended near or below parallel spins and wasn't followed up. The values are for the lowest of the other states. DFT often gives a metal weak moments that the real one lacks, so this one's may not be real.", "No state is clearly lower than this one, of those found from seven collinear starts. The list's distances and energies, per La, are from rougher runs with fewer k-points, on the structure relaxed from parallel spins. With the two compared states relaxed and with the full k-points, the best other state lies 5.1 meV per La higher. One rougher run, whose opposed spins are slight within the atomic spheres, ended 0.2 meV per La above parallel spins, and isn't counted among the other states. So parallel spins may lead by less or not at all."]}}